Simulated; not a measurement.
{"material": "P4mm BaTiO₃(210) on I-42d CuAlTe₂(110)", "family": "junctions of semiconductors and insulators", "design": {"substrate": "CuAlTe2", "film": "BaTiO3", "fit": 1}, "method": "One abrupt interface between two stoichiometric slabs in vacuum, at 0 K, with the film strained to the substrate. The bulk runs that line the slabs up are on that build too, but HSE06's edges are from an earlier one, and keep the places that they have there against the middle of r²SCAN+rVV10's gap. Indices are on the axes of each space group's standard setting. Each crystal was relaxed beforehand in r²SCAN+rVV10 in VASP. The learned potential PET-MAD ranked its faces and endings, and with D3 chose the arrangement, and but for magnetic metals and some other magnets set the film's thinning and inner displacements and each slab's far face, which DFT at first holds as they are. On earlier builds of our DFT code (PAW, 480 eV, dipole correction), r²SCAN+rVV10 first relaxed up to 6 Å on each side of the interface, and the same atoms of each slab alone, for up to three pairs of endings. The reported pair is the one that then had the highest work of separation less the cost of its two cuts, which is the potential's less what the bare slabs gain in DFT. Our DFT code's own optimiser moved every atom of the film, in the joined cell and alone, and the substrate's outer layers in the joined cell. The bare substrate stayed as it was. Band edges are those of the unstrained bulk crystals in HSE06, plus any spin–orbit shift, lined up by the atoms' potentials in each slab's middle, and followed to the interface along any field there. The spin–orbit shifts of CuAlTe₂ and BaTiO₃ are from r²SCAN in VASP.", "check_against_measurements": {"summary": "The valence offsets were compared with published measurements on 103 pairs, whatever face was measured, and the conduction offsets on 40, many of them derived from measured gaps. They were 0.91 and 0.93 eV off (root mean square). Half of the valence offsets were within 0.38 eV, but 19 missed by over 1 eV, and the worst by 3.9 eV. Sorted afterwards, those with a face that is said to be made neutral by a partly filled plane, or with a warning of a field, did no better than predicting no change, and those with a gap of over 6 eV were about 1.2 eV off. The work and the dipole are unchecked. About a fifth of the library was added after this comparison: most of its magnets, ordered alloys and semimetals, every crystal of over 24 atoms, and those with Pr, Nd or a noble gas.", "properties": {"valence offset": {"bar": "missed, with a mean error in a change of 0.92 eV, against a bar of 0.35 and 1.76 for predicting no change", "least_change_taken_as_resolved": "0.95 eV"}, "conduction offset": {"bar": "missed, with a mean error in a change of 0.70 eV, against a bar of 0.35 and 1.42 for predicting no change", "least_change_taken_as_resolved": "0.95 eV"}}}, "known_limit": "Our DFT code often warns that a k-mesh, which is shifted off Γ, lacks the crystal's symmetry. For 107 bulk crystals with that warning, the HSE06 gaps were within 0.1 eV of VASP's. Its effect on the slabs is untested.", "warnings": ["Nothing tests how far the two crystals would react in time, or whether this interface could be grown. Other faces, endings or oxygen contents can give very different values."], "caution": "Some of these results are doubtful; see the notes after them.", "substrate": {"formula": "CuAlTe2", "space_group": "I-42d", "lattice_lengths_A": [6.017, 6.017, 11.96], "face": "(110)", "cells_in_the_ending": 1, "outer_planes_before_relaxing": "CuAlTe₂, CuAlTe₂ at 2.2 Å", "on_the_relaxed_bare_face": "each element's outermost atom lies at a depth of 0.0 Å for Te, 1.0 Å for Cu and 1.1 Å for Al", "hse06_gap_eV": 2.11, "r2scan_rvv10_gap_without_spin_orbit_coupling_eV": 1.7, "spin_orbit_coupling_included": true, "bare_ionisation_energy_eV": 5.31, "bare_electron_affinity_eV": 3.2}, "film": {"formula": "BaTiO3", "space_group": "P4mm", "lattice_lengths_A": [3.976, 3.976, 4.038], "face": "(210)", "cells_in_the_ending": 1, "outer_planes_before_relaxing": "TiO₂, BaO at 0.9 Å, TiO₂ at 1.8 Å, BaO at 2.7 Å", "on_the_relaxed_bare_face": "each element's outermost atom lies at a depth of 0.0 Å for O, 0.4 Å for Ti and 1.2 Å for Ba", "note": "The lattice lengths are the unstrained crystal's, and the bare levels the strained film's.", "hse06_gap_eV": 3.28, "r2scan_rvv10_gap_without_spin_orbit_coupling_eV": 2.21, "spin_orbit_coupling_included": true, "bare_ionisation_energy_eV": 6.39, "bare_electron_affinity_eV": 3.11}, "fit": "3 cells of BaTiO₃(210) on 2 of CuAlTe₂(110), with [1-20] along [1-10], in 101.8 Å² and 237 atoms; the film is strained by −1.3% and −4.3% in the plane, and started at +2.8% along its normal", "values": {"valence_offset_eV": -2.46, "conduction_offset_eV": -1.29, "work_of_separation_J_per_m2": 1.01, "shortest_distance_across_A": 1.74, "interface_dipole_eV": -1.38, "alignment": "staggered (type II), with the lower conduction edge in BaTiO₃ and the higher valence edge in CuAlTe₂"}, "standard_errors": {}, "definitions": {"valence_offset_eV": "The film's valence edge less the substrate's.", "conduction_offset_eV": "The film's conduction edge less the substrate's.", "work_of_separation_J_per_m2": "The energy to part the interface into two relaxed slabs, with the film still strained.", "shortest_distance_across_A": "The shortest distance between an atom of the substrate and one of the film.", "interface_dipole_eV": "How far joining raises the film's levels against the substrate's, from where a common vacuum level puts them."}, "search": ["the learned potential PET-MAD, with D3's dispersion, relaxed 64 placings of 2 pairs of endings, and has a work of separation of 1.01 J/m² for this one", "CuAlTe₂ ends, before relaxing and in one cell of its face, in CuAlTe₂, CuAlTe₂ at 2.2 Å", "BaTiO₃ ends, before relaxing and in one cell of its face, in TiO₂, BaO at 0.9 Å, TiO₂ at 1.8 Å, BaO at 2.7 Å"], "other_endings": ["ranked 0.05 J/m² behind, while the films were nearly rigid, was the pair with BaTiO₃ ending in BaO, TiO₂ at 0.9 Å, BaO at 1.8 Å, TiO₂ at 2.7 Å", "only the first pair of endings had its film freed, so the others' values aren't given"], "bonding": "shortest distance across 1.74 Å (O–Al, the film's atom first); contacts within 1.17 times their covalent radii and 0.7 Å of both atoms' shortest: O–Al 2.0 per nm² at 1.74–1.76 Å, Ti–Te 2.9 per nm² at 2.94–3.32 Å, Ti–Cu 1.0 per nm² at 2.99 Å, Ba–Te 2.9 per nm² at 3.44–3.94 Å, Ba–Cu 1.0 per nm² at 3.75 Å", "structure": {"cell_A": [[4.933, 6.934, 0.0], [-9.745, 6.934, 0.0], [0.0, 0.0, 51.84]], "symbols": "Te Cu Al Te Te Cu Al Te Te Cu Al Te Te Cu Al Te Te Cu Al Te Te Cu Al Te Te Cu Al Te Te Cu Al Te Te Cu Al Te Te Cu Al Te Te Cu Al Te Te Cu Al Te Te Cu Al Te Te Cu Al Te Te Cu Al Te Te Cu Al Te Te Cu Al Te Te Cu Al Te Ba O Ti O O Ba O Ti O O Ba O Ti O O Ba O Ti O O Ba O Ti O O Ba O Ti O O Ba O Ti O O Ba O Ti O O Ba O Ti O O Ba O Ti O O Ba O Ti O O Ba O Ti O O Ba O Ti O O Ba O Ti O O Ba O Ti O O Ba O Ti O O Ba O Ti O O Ba O Ti O O Ba O Ti O O Ba O Ti O O Ba O Ti O O Ba O Ti O O Ba O Ti O O Ba O Ti O O Ba O Ti O O Ba O Ti O O Ba O Ti O O Ba O Ti O O Ba O Ti O O Ba O Ti O O Ba O Ti O O Ba O Ti O O Ba O Ti O O", "substrate_atoms": 72, "positions_from_the_learned_potential_A": [[2.34, 6.09, 6.9], [-2.81, 7.24, 7.6], [1.87, 3.65, 7.7], [-0.09, 2.57, 6.56], [-1.19, 6.0, 9.08], [-0.84, 3.4, 8.86], [1.24, 7.01, 9.07], [-5.91, 9.62, 9.09], [0.06, 2.6, 11.16], [-7.25, 10.41, 11.14], [-2.42, 6.9, 11.2], [2.44, 6.05, 11.23], [-6.08, 9.5, 13.28], [1.26, 6.93, 13.32], [-1.2, 3.47, 13.32], [-1.17, 6.1, 13.35], [2.5, 6.1, 15.4], [-2.41, 6.93, 15.44], [-7.28, 10.4, 15.44], [-0.01, 2.57, 15.48], [-1.21, 6.04, 17.53], [-1.2, 3.47, 17.57], [1.26, 6.93, 17.57], [-6.04, 9.56, 17.61], [0.12, 2.62, 19.59], [-7.16, 10.32, 19.85], [-2.39, 6.93, 19.7], [2.47, 5.98, 19.71], [-6.11, 9.65, 22.14], [1.38, 6.87, 21.85], [-1.18, 3.47, 21.69], [-1.15, 6.09, 21.88], [2.25, 6.23, 24.15], [4.5, 6.93, 23.37], [2.29, 3.68, 24.38], [0.02, 2.5, 23.78], [-5.0, 6.09, 6.9], [-0.4, 0.31, 7.6], [-0.53, 10.58, 7.7], [-2.5, 9.5, 6.56], [-3.59, 12.93, 9.08], [-3.25, 10.33, 8.86], [-6.09, 7.01, 9.07], [-3.5, 2.68, 9.09], [-2.35, 9.53, 11.16], [-4.85, 3.47, 11.14], [-4.82, 13.83, 11.2], [-4.9, 6.05, 11.23], [1.26, 9.5, 13.28], [-6.08, 6.93, 13.32], [-3.61, 10.4, 13.32], [-8.51, 6.1, 13.35], [-4.84, 6.1, 15.4], [-9.75, 6.93, 15.44], [0.06, 10.4, 15.44], [-2.41, 9.5, 15.48], [-3.62, 12.97, 17.53], [-3.61, 10.4, 17.57], [-6.08, 6.93, 17.57], [-3.63, 2.63, 17.61], [-2.41, 9.55, 19.67], [-0.0, 10.44, 19.65], [4.9, 6.93, 19.66], [-4.88, 6.07, 19.74], [1.33, 9.44, 21.59], [-6.09, 7.12, 21.74], [-3.62, 10.4, 21.85], [-8.46, 6.08, 21.76], [-5.27, 5.97, 23.9], [-2.96, 6.94, 23.44], [-4.77, 3.45, 23.69], [-2.31, 9.43, 23.93], [-0.17, 3.3, 45.09], [0.75, 7.97, 45.28], [1.48, 9.14, 44.23], [-4.83, 3.58, 44.43], [-0.9, 5.71, 44.32], [1.7, 5.98, 43.72], [-2.29, 3.71, 43.63], [-1.39, 5.09, 42.58], [-2.97, 6.19, 42.58], [1.09, 8.51, 42.56], [-1.25, 1.83, 41.61], [-0.35, 6.41, 41.68], [0.47, 7.81, 40.72], [-1.01, 8.93, 40.78], [-1.88, 4.33, 40.77], [0.67, 4.56, 39.83], [1.59, 9.17, 39.89], [-2.49, 3.64, 38.86], [-3.97, 4.76, 38.96], [0.09, 7.1, 39.0], [2.65, 7.33, 38.0], [-1.37, 5.01, 38.06], [-0.51, 6.41, 37.03], [-1.99, 7.53, 37.13], [-2.87, 2.94, 37.18], [-0.31, 3.17, 36.17], [0.61, 7.78, 36.23], [1.46, 9.19, 35.2], [-0.02, 10.31, 35.3], [-0.9, 5.71, 35.35], [1.66, 5.94, 34.35], [-2.35, 3.62, 34.41], [-1.5, 5.03, 33.38], [-2.98, 6.15, 33.48], [1.08, 8.49, 33.52], [-1.3, 1.78, 32.52], [-0.38, 6.39, 32.58], [0.47, 7.8, 31.55], [-1.01, 8.92, 31.65], [-1.88, 4.33, 31.7], [0.67, 4.56, 30.71], [1.59, 9.17, 30.7], [-2.48, 3.7, 29.79], [-4.02, 4.75, 29.79], [0.08, 7.1, 29.89], [2.61, 7.26, 28.99], [-1.39, 4.97, 28.99], [-0.58, 6.39, 27.84], [-2.09, 7.51, 28.06], [-2.94, 2.98, 27.9], [-0.25, 3.26, 27.09], [0.51, 7.81, 27.16], [1.68, 8.87, 26.39], [-3.91, 3.11, 25.17], [-1.01, 5.58, 26.38], [-3.42, 5.61, 45.09], [-2.5, 10.28, 45.28], [-1.77, 11.45, 44.23], [-8.08, 5.89, 44.43], [-4.14, 8.02, 44.32], [-1.55, 8.29, 43.72], [-5.54, 6.02, 43.63], [-4.64, 7.41, 42.58], [-6.22, 8.5, 42.58], [-2.16, 10.82, 42.56], [-4.5, 4.14, 41.61], [-3.6, 8.72, 41.68], [-2.78, 10.13, 40.72], [-4.26, 11.24, 40.78], [-5.13, 6.64, 40.77], [-2.57, 6.87, 39.83], [-1.65, 11.48, 39.89], [-5.74, 5.95, 38.86], [-7.22, 7.07, 38.96], [-3.16, 9.41, 39.0], [-0.6, 9.64, 38.0], [-4.61, 7.32, 38.06], [-3.76, 8.73, 37.03], [-5.24, 9.84, 37.13], [-6.12, 5.25, 37.18], [-3.56, 5.48, 36.17], [-2.64, 10.09, 36.23], [-1.79, 11.5, 35.2], [-3.27, 12.62, 35.3], [-4.15, 8.02, 35.35], [-1.59, 8.25, 34.35], [-5.6, 5.93, 34.41], [-4.75, 7.34, 33.38], [-6.23, 8.46, 33.48], [-2.17, 10.8, 33.52], [-4.55, 4.09, 32.52], [-3.63, 8.7, 32.58], [-2.78, 10.11, 31.55], [-4.26, 11.23, 31.65], [-5.13, 6.64, 31.7], [-2.53, 6.89, 30.69], [-1.66, 11.47, 30.66], [-5.64, 6.05, 29.94], [-7.23, 7.03, 29.79], [-3.17, 9.4, 29.9], [-0.66, 9.65, 28.86], [-4.69, 7.24, 28.94], [-3.78, 8.67, 27.82], [-5.34, 9.81, 28.1], [-6.13, 5.21, 27.4], [-3.53, 5.5, 26.8], [-2.76, 10.15, 27.1], [-2.2, 11.48, 26.06], [-3.48, 12.76, 25.85], [-4.28, 7.94, 26.35], [-6.67, 7.93, 45.09], [3.99, 5.66, 45.28], [4.73, 6.83, 44.23], [-1.58, 1.27, 44.43], [2.35, 3.4, 44.32], [-4.8, 10.6, 43.72], [0.96, 1.4, 43.63], [1.85, 2.78, 42.58], [0.28, 3.88, 42.58], [4.34, 6.2, 42.56], [-7.75, 6.45, 41.61], [2.9, 4.1, 41.68], [3.72, 5.5, 40.72], [2.24, 6.62, 40.78], [1.37, 2.01, 40.77], [-5.82, 9.18, 39.83], [4.84, 6.85, 39.89], [0.76, 1.33, 38.86], [-0.72, 2.45, 38.96], [3.34, 4.79, 39.0], [-3.85, 11.95, 38.0], [1.88, 2.69, 38.06], [2.73, 4.1, 37.03], [1.25, 5.22, 37.13], [0.38, 0.63, 37.18], [-6.81, 7.79, 36.17], [3.86, 5.47, 36.23], [4.71, 6.88, 35.2], [3.23, 7.99, 35.3], [2.35, 3.4, 35.35], [-4.84, 10.56, 34.35], [0.9, 1.31, 34.41], [1.75, 2.72, 33.38], [0.27, 3.83, 33.48], [4.33, 6.18, 33.52], [-7.8, 6.4, 32.52], [2.87, 4.08, 32.58], [3.72, 5.49, 31.55], [2.24, 6.61, 31.65], [1.37, 2.02, 31.7], [-5.82, 9.21, 30.7], [4.84, 6.84, 30.69], [0.79, 1.33, 29.78], [-0.73, 2.4, 29.77], [3.32, 4.76, 29.87], [-3.84, 11.89, 28.95], [1.84, 2.63, 28.86], [2.75, 4.03, 27.92], [1.27, 5.16, 28.05], [-9.32, 7.5, 27.9], [-6.75, 7.81, 26.92], [3.85, 5.43, 27.2], [4.62, 6.72, 26.35], [-1.62, 1.16, 26.34], [-7.37, 10.25, 26.11]], "relaxed_positions_A": [[2.34, 6.09, 6.9], [-2.81, 7.24, 7.6], [1.87, 3.65, 7.7], [-0.09, 2.57, 6.56], [-1.19, 6.0, 9.08], [-0.84, 3.4, 8.86], [1.24, 7.01, 9.07], [-5.91, 9.62, 9.09], [0.06, 2.6, 11.16], [-7.25, 10.41, 11.14], [-2.42, 6.9, 11.2], [2.44, 6.05, 11.23], [-6.08, 9.5, 13.28], [1.26, 6.93, 13.32], [-1.2, 3.47, 13.32], [-1.17, 6.1, 13.35], [2.5, 6.1, 15.4], [-2.41, 6.93, 15.44], [-7.28, 10.4, 15.44], [-0.01, 2.57, 15.48], [-1.21, 6.04, 17.53], [-1.2, 3.47, 17.57], [1.26, 6.93, 17.57], [-6.04, 9.56, 17.61], [0.11, 2.62, 19.6], [-7.19, 10.33, 19.84], [-2.4, 6.94, 19.7], [2.46, 5.98, 19.71], [-6.14, 9.64, 22.15], [1.33, 6.88, 21.82], [-1.19, 3.46, 21.71], [-1.15, 6.1, 21.88], [2.23, 6.27, 24.12], [4.5, 6.96, 23.41], [2.28, 3.73, 24.44], [-0.01, 2.52, 23.85], [-5.0, 6.09, 6.9], [-0.4, 0.31, 7.6], [-0.53, 10.58, 7.7], [-2.5, 9.5, 6.56], [-3.59, 12.93, 9.08], [-3.25, 10.33, 8.86], [-6.09, 7.01, 9.07], [-3.5, 2.68, 9.09], [-2.35, 9.53, 11.16], [-4.85, 3.47, 11.14], [-4.82, 13.83, 11.2], [-4.9, 6.05, 11.23], [1.26, 9.5, 13.28], [-6.08, 6.93, 13.32], [-3.61, 10.4, 13.32], [-8.51, 6.1, 13.35], [-4.84, 6.1, 15.4], [-9.75, 6.93, 15.44], [0.06, 10.4, 15.44], [-2.41, 9.5, 15.48], [-3.62, 12.97, 17.53], [-3.61, 10.4, 17.57], [-6.08, 6.93, 17.57], [-3.63, 2.63, 17.61], [-2.41, 9.57, 19.68], [0.0, 10.45, 19.65], [4.9, 6.93, 19.67], [-4.9, 6.08, 19.75], [1.31, 9.45, 21.61], [-6.13, 7.11, 21.75], [-3.65, 10.39, 21.87], [-8.49, 6.09, 21.79], [-5.22, 6.03, 23.88], [-2.91, 6.98, 23.47], [-4.76, 3.51, 23.71], [-2.29, 9.45, 23.96], [-0.18, 3.47, 45.15], [0.77, 8.2, 45.34], [1.52, 9.32, 44.26], [-4.83, 3.78, 44.42], [-0.88, 5.9, 44.37], [1.73, 6.18, 43.78], [-2.28, 3.9, 43.67], [-1.35, 5.29, 42.66], [-2.96, 6.38, 42.64], [1.11, 8.68, 42.59], [-1.23, 2.02, 41.67], [-0.34, 6.6, 41.71], [0.5, 8.01, 40.75], [-0.98, 9.11, 40.81], [-1.87, 4.5, 40.8], [0.7, 4.75, 39.92], [1.61, 9.34, 39.9], [-2.43, 3.85, 38.98], [-3.96, 4.94, 38.99], [0.1, 7.27, 39.0], [2.69, 7.53, 38.06], [-1.35, 5.18, 38.08], [-0.48, 6.62, 37.18], [-1.99, 7.7, 37.17], [-2.86, 3.11, 37.21], [-0.3, 3.33, 36.29], [0.61, 7.92, 36.29], [1.49, 9.36, 35.31], [-0.03, 10.47, 35.38], [-0.91, 5.86, 35.35], [1.68, 6.12, 34.43], [-2.35, 3.76, 34.45], [-1.46, 5.23, 33.59], [-3.0, 6.28, 33.54], [1.07, 8.64, 33.61], [-1.3, 1.91, 32.63], [-0.41, 6.51, 32.66], [0.47, 7.93, 31.64], [-1.04, 9.06, 31.75], [-1.94, 4.42, 31.68], [0.66, 4.68, 30.78], [1.56, 9.26, 30.78], [-2.48, 3.83, 29.96], [-4.06, 4.84, 29.85], [0.05, 7.22, 30.01], [2.6, 7.35, 29.08], [-1.42, 5.07, 29.04], [-0.61, 6.46, 27.88], [-2.13, 7.6, 28.13], [-2.98, 3.07, 27.91], [-0.29, 3.31, 27.18], [0.46, 7.9, 27.25], [1.63, 8.95, 26.46], [-3.94, 3.17, 25.21], [-1.04, 5.66, 26.42], [-3.42, 5.78, 45.15], [-2.48, 10.51, 45.34], [-1.72, 11.62, 44.26], [-8.08, 6.09, 44.42], [-4.13, 8.21, 44.37], [-1.51, 8.48, 43.78], [-5.53, 6.22, 43.66], [-4.6, 7.6, 42.66], [-6.21, 8.7, 42.64], [-2.14, 10.99, 42.59], [-4.47, 4.33, 41.67], [-3.59, 8.91, 41.71], [-2.74, 10.33, 40.76], [-4.23, 11.42, 40.81], [-5.12, 6.81, 40.8], [-2.54, 7.05, 39.92], [-1.64, 11.65, 39.9], [-5.68, 6.16, 38.98], [-7.21, 7.25, 38.98], [-3.15, 9.58, 38.99], [-0.56, 9.84, 38.06], [-4.6, 7.49, 38.08], [-3.72, 8.95, 37.21], [-5.24, 10.01, 37.18], [-6.11, 5.42, 37.21], [-3.55, 5.64, 36.29], [-2.64, 10.24, 36.28], [-1.76, 11.67, 35.31], [-3.27, 12.77, 35.37], [-4.15, 8.17, 35.35], [-1.56, 8.42, 34.44], [-5.6, 6.07, 34.46], [-4.7, 7.56, 33.64], [-6.25, 8.59, 33.55], [-2.17, 10.95, 33.6], [-4.54, 4.22, 32.65], [-3.65, 8.82, 32.67], [-2.76, 10.21, 31.65], [-4.28, 11.36, 31.75], [-5.17, 6.75, 31.71], [-2.56, 7.0, 30.77], [-1.69, 11.57, 30.75], [-5.65, 6.15, 30.07], [-7.27, 7.11, 29.83], [-3.19, 9.51, 30.02], [-0.69, 9.75, 28.92], [-4.72, 7.33, 28.98], [-3.82, 8.73, 27.88], [-5.38, 9.89, 28.18], [-6.14, 5.24, 27.29], [-3.57, 5.57, 26.88], [-2.84, 10.24, 27.16], [-2.29, 11.51, 26.05], [-3.53, 12.83, 25.82], [-4.31, 8.02, 26.41], [-6.66, 8.08, 45.15], [4.02, 5.88, 45.33], [4.77, 7.0, 44.26], [-1.57, 1.46, 44.42], [2.37, 3.59, 44.37], [-4.75, 10.79, 43.78], [0.97, 1.59, 43.66], [1.9, 2.99, 42.69], [0.29, 4.07, 42.64], [4.36, 6.37, 42.58], [-7.72, 6.63, 41.67], [2.9, 4.28, 41.7], [3.75, 5.7, 40.77], [2.27, 6.8, 40.81], [1.37, 2.18, 40.76], [-5.79, 9.36, 39.92], [4.85, 7.02, 39.88], [0.83, 1.55, 39.02], [-0.71, 2.63, 38.98], [3.34, 4.95, 38.98], [-3.81, 12.16, 38.06], [1.89, 2.86, 38.06], [2.77, 4.32, 37.21], [1.26, 5.38, 37.17], [0.38, 0.78, 37.15], [-6.8, 7.95, 36.29], [3.84, 5.6, 36.27], [4.74, 7.06, 35.35], [3.22, 8.15, 35.37], [2.33, 3.54, 35.33], [-4.81, 10.74, 34.44], [0.88, 1.44, 34.42], [1.79, 2.92, 33.63], [0.25, 3.96, 33.52], [4.31, 6.31, 33.56], [-7.81, 6.54, 32.65], [2.84, 4.18, 32.64], [3.73, 5.59, 31.69], [2.21, 6.73, 31.75], [1.33, 2.1, 31.63], [-5.82, 9.31, 30.78], [4.8, 6.93, 30.76], [0.8, 1.47, 29.98], [-0.77, 2.5, 29.82], [3.3, 4.86, 29.98], [-3.88, 11.99, 29.04], [1.8, 2.71, 28.9], [2.73, 4.09, 27.97], [1.25, 5.25, 28.12], [-9.34, 7.56, 27.85], [-6.79, 7.84, 27.01], [3.83, 5.5, 27.27], [4.59, 6.79, 26.4], [-1.67, 1.21, 26.37], [-7.39, 10.32, 26.17]], "largest_force_eV_per_A": 0.032}, "notes_on_the_results": {"warnings": ["In the slab of BaTiO₃, the elements' potentials have shifted from the bulk's by amounts that differ by 0.30 eV, and their mean places its edges.", "The joined cell has rearranged, moving an atom of O in BaTiO₃ by 1.5 Å, and another search could end elsewhere.", "The film is thin, and has vacuum above it, so one under an electrode could keep more polarisation. Where the cell is wide enough, it may have lost its field by splitting into columns that are polarised in opposite directions, in a pattern that depends on the cell and can differ between the joined cell and the film alone. The comparison with measurements had nearly rigid films, and doesn't test a freed one.", "The pairs of endings were ranked with nearly rigid films, and another could come first if its film were freed too. The standard errors don't allow for that, or for a tie."]}, "run_times": ["structure search with the learned potential PET-MAD and D3 (237 atoms): 1,229 s on 16 vCPUs (AMD EPYC).", "r²SCAN+rVV10 potentials and edges of a bulk crystal in our DFT code, 2 runs (5 to 8 atoms): 7 to 8 s each on 16 vCPUs (AMD EPYC, Intel Xeon).", "HSE06 band edges of a bulk crystal in our DFT code, 2 runs (5 to 8 atoms): 14 to 17 s each on 16 vCPUs (AMD EPYC, Intel Xeon).", "r²SCAN+rVV10 relaxation of a slab in our DFT code, 5 runs (72 to 237 atoms): 90 to 3,083 s each on 16 vCPUs (AMD EPYC).", "r²SCAN+rVV10 single point of a slab in our DFT code, 5 runs (72 to 237 atoms): 86 to 791 s each on 16 vCPUs (AMD EPYC, Intel Xeon).", "r²SCAN+rVV10 single point of a slab in our DFT code, 2 runs (237 atoms): 648 to 994 s each on 32 vCPUs (Intel Xeon).", "r²SCAN+rVV10 single point of a slab in our DFT code (72 atoms): 363 s on 8 vCPUs (Intel Xeon).", "r²SCAN+rVV10 single point of a slab in our DFT code, 2 runs (165 atoms): 129 to 312 s each on 16 vCPUs (AMD EPYC, Intel Xeon).", "potentials and band edges of a bulk crystal in our DFT code, in r²SCAN+rVV10, 2 runs (5 to 8 atoms): 7 to 9 s each on 16 vCPUs (AMD EPYC, Intel Xeon).", "r²SCAN+rVV10 relaxation of a slab in our DFT code, by its own optimiser, 2 runs (165 to 237 atoms): 325 to 3,419 s each on 32 vCPUs (AMD EPYC, Intel Xeon).", "HSE06 band edges of CuAlTe₂, at listed points and over the zone, in our DFT code (8 atoms): 19 s on 16 vCPUs (AMD EPYC).", "HSE06 band edges of BaTiO₃, at listed points and over the zone, in our DFT code (5 atoms): 11 s on 16 vCPUs (AMD EPYC)."]}